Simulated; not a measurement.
{"material": "Pnma FeB(210) on Fm-3m LiF(100)", "family": "metals on semiconductors and insulators", "design": {"substrate": "LiF", "film": "FeB", "fit": 1}, "method": "One abrupt interface between two stoichiometric slabs in vacuum, at 0 K, with the film strained to the substrate. Indices are on the axes of each space group's standard setting. Each crystal was relaxed beforehand in r²SCAN+rVV10 in VASP. The learned potential PET-MAD ranked its faces and endings, and with D3 chose the arrangement, and but for magnetic metals and some other magnets set the film's thinning and inner displacements and each slab's far face, which DFT holds as they are. r²SCAN+rVV10 in our DFT code (PAW, 480 eV, dipole correction) relaxed up to 6 Å on each side of the interface, and the same atoms of each slab alone, for up to three pairs of endings. The values are those of the pair with the highest work of separation less the cost of its two cuts, which is the potential's less what the bare slabs gain in DFT. Band edges are those of the unstrained bulk crystals in HSE06, plus any spin–orbit shift from r²SCAN in VASP, lined up by the atoms' potentials in each slab's middle, and followed to the interface along any field there.", "check_against_measurements": {"summary": "The barriers were compared with published measurements on 249 pairs, whatever face was measured and with a pair's two barriers related by its measured gap, and were 0.45 eV off for electrons and 0.53 for holes (root mean square), with the largest misses on wide gaps. Their differences between two substrates under one metal beat predicting none, though for electrons only narrowly without the gaps of over 5 eV, but those between two metals on one substrate didn't: they were 0.44 eV off against 0.38, though 70% of those measured at 0.2 eV or more had the right sign. The works were compared with those of 62 pairs, mostly from liquid drops on ceramics or glass and then raised by 28% (the median by which the solid metals' calculated surface energies exceed their liquids' measured surface tensions), and were 0.76 J/m² too high on average, most of all on nitrides, SiC and diamond, and their differences were worse than predicting none (1.04 against 0.54 J/m²). The dipole is unchecked. Where two metals' barriers were calculated to differ by 0.65 eV or more, the measured difference was typically a third of that, so a ranking of metals is the calculation's, and may not hold in real contacts. The 25 electron barriers that were calculated at 0.6 eV or less, with 1.5 eV or more for holes, were 0.5 eV too low on average. About a fifth of the library was added after this comparison: most of its magnets, ordered alloys and semimetals, every crystal of over 24 atoms, and those with Pr, Nd or a noble gas. Eleven electron barriers with those metals, seven of them Cr's, were then 0.77 eV off, or 0.43 without Cr on BN, which was 2.2 eV too low. Three more were stopped unfinished.", "properties": {"electron barrier": {"bar": "missed, with an error in a change of substrate of 0.63 eV, against a bar of 0.40 and 1.31 for predicting no change", "least_change_taken_as_resolved": "0.65 eV"}, "hole barrier": {"bar": "missed, with an error in a change of substrate of 0.80 eV, against a bar of 0.40 and 1.71 for predicting no change", "least_change_taken_as_resolved": "0.8 eV"}}, "failed": {"a barrier's change between two metals on one substrate": "an error of 0.44 eV, against a bar of 0.40 and 0.38 for predicting no change", "work of separation": "an error in a change of 1.04 J/m², against a bar of 0.45 and 0.54 for predicting no change"}}, "known_limit": "Against measurements of liquid metals on crystals with a gap, this method's works of separation did worse than predicting no change. They are those of ideal, clean faces, and can be many times the measured ones, above all on diamond, SiC and nitrides. Our DFT code often warns that a k-mesh, which is shifted off Γ, lacks the crystal's symmetry. For 107 bulk crystals with that warning, the HSE06 gaps were within 0.1 eV of VASP's. Its effect on the slabs is untested.", "warnings": ["r²SCAN often makes a magnetic metal's moments too large, as it may FeB's.", "Nothing tests how far the two crystals would react in time, or whether this interface could be grown. Other faces, endings or oxygen contents can give very different values."], "substrate": {"formula": "LiF", "space_group": "Fm-3m", "lattice_lengths_A": [3.966, 3.966, 3.966], "face": "(100)", "cells_in_the_ending": 1, "outer_planes_before_relaxing": "LiF, LiF at 2.0 Å", "on_the_relaxed_bare_face": "each element's outermost atom lies at a depth of 0.0 Å for F and 0.1 Å for Li", "hse06_gap_eV": 11.85, "r2scan_rvv10_gap_without_spin_orbit_coupling_eV": 10.43, "spin_orbit_coupling_included": false, "bare_ionisation_energy_eV": 9.3, "bare_electron_affinity_eV": -2.55}, "film": {"formula": "FeB", "space_group": "Pnma", "lattice_lengths_A": [5.477, 2.916, 4.067], "face": "(210)", "cells_in_the_ending": 1, "outer_planes_before_relaxing": "Fe₂B₂, Fe₂B₂ at 0.6 Å, Fe₂B₂ at 2.1 Å, Fe₂B₂ at 2.6 Å", "on_the_relaxed_bare_face": "each element's outermost atom lies at a depth of 0.0 Å for B and 0.3 Å for Fe", "note": "The lattice lengths are the unstrained crystal's, and the bare levels the strained film's.", "bare_work_function_eV": 5.1}, "fit": "1 cell of FeB(210) on 4 of LiF(100), with [001] along [001], in 31.5 Å² and 120 atoms; the film is strained by −0.8% and −2.5% in the plane and +1.8% along its normal", "values": {"electron_barrier_eV": 6.81, "hole_barrier_eV": 5.04, "work_of_separation_J_per_m2": 0.41, "shortest_distance_across_A": 2.71, "interface_dipole_eV": 0.83}, "standard_errors": {}, "definitions": {"electron_barrier_eV": "The substrate's conduction edge less the Fermi level.", "hole_barrier_eV": "The Fermi level less the substrate's valence edge.", "work_of_separation_J_per_m2": "The energy to part the interface into two relaxed slabs, with the film still strained.", "shortest_distance_across_A": "The shortest distance between an atom of the substrate and one of the film.", "interface_dipole_eV": "How far joining raises the film's levels against the substrate's, from where a common vacuum level puts them."}, "search": ["the learned potential PET-MAD, with D3's dispersion, relaxed 32 placings, and has a work of separation of 0.94 J/m² for this one", "LiF ends, before relaxing and in one cell of its face, in LiF, LiF at 2.0 Å", "FeB ends, before relaxing and in one cell of its face, in Fe₂B₂, Fe₂B₂ at 0.6 Å, Fe₂B₂ at 2.1 Å, Fe₂B₂ at 2.6 Å", "the potential has no spin, and was given Cr in place of Fe", "in the search, magnetic FeB kept its bulk's structure throughout"], "other_endings": [], "bonding": "shortest distance across 2.71 Å (B–Li, the film's atom first); contacts within 1.17 times their covalent radii and 0.7 Å of both atoms' shortest: none", "magnetism": ["bulk FeB is ferromagnetic, with 2.2 µB on Fe and 2.0 µB for each formula unit, which came lowest from 10 collinear starts in VASP's r²SCAN before it was relaxed, by 5 meV for each magnetic atom; longer and non-collinear orders weren't tried, and the real crystal's may differ", "in our DFT code's spheres, which differ from VASP's, its magnetic atoms nearest the interface have 1.9 to 2.1 µB on Fe, against 2.0 to 2.1 µB on Fe at the bare face; inside the slab they have 2.0 µB on Fe", "with spins started as in the bulk, the joined cell has 47.1 µB, and its parts 47.3"], "moments_of_the_structures_atoms_bohr_magnetons": [-0.0, 0.0, -0.0, -0.0, -0.0, 0.0, -0.0, 0.0, -0.0, 0.0, 0.0, 0.0, -0.0, 0.0, 0.0, 0.0, -0.0, 0.01, 0.0, 0.0, -0.0, -0.0, -0.0, 0.0, -0.0, 0.0, -0.0, 0.0, 0.0, 0.0, -0.0, 0.0, 0.0, 0.0, -0.0, 0.0, -0.0, 0.0, -0.0, -0.0, -0.0, 0.0, -0.0, 0.0, -0.0, 0.0, 0.0, 0.0, -0.0, 0.0, 0.0, 0.0, -0.0, 0.01, 0.0, 0.0, -0.0, -0.0, -0.0, 0.0, -0.0, 0.0, -0.0, 0.0, 0.0, 0.0, -0.0, 0.0, 0.0, 0.0, -0.0, 0.0, -0.14, -0.14, 2.52, 2.52, 2.09, 2.09, -0.06, -0.06, -0.06, -0.06, 2.03, 2.03, 2.04, 2.04, -0.06, -0.06, -0.05, -0.05, 2.02, 2.02, 2.02, 2.02, -0.06, -0.06, -0.06, -0.06, 1.96, 1.96, 1.94, 1.94, -0.06, -0.06, -0.07, -0.07, 2.06, 2.06, 1.95, 1.95, -0.07, -0.07, -0.07, -0.07, 1.91, 1.9, 2.08, 2.09, -0.12, -0.12], "structure": {"cell_A": [[2.805, 2.805, 0.0], [-5.609, 5.609, 0.0], [0.0, 0.0, 43.2]], "symbols": "Li F Li F Li F Li F Li F Li F Li F Li F Li F Li F Li F Li F Li F Li F Li F Li F Li F Li F Li F Li F Li F Li F Li F Li F Li F Li F Li F Li F Li F Li F Li F Li F Li F Li F Li F Li F B B Fe Fe Fe Fe B B B B Fe Fe Fe Fe B B B B Fe Fe Fe Fe B B B B Fe Fe Fe Fe B B B B Fe Fe Fe Fe B B B B Fe Fe Fe Fe B B", "substrate_atoms": 72, "positions_from_the_learned_potential_A": [[0.0, 5.61, 7.11], [-1.4, 4.21, 7.03], [-1.4, 4.21, 9.04], [-2.8, 2.8, 9.05], [-2.8, 2.8, 11.04], [-1.4, 4.21, 11.04], [-1.4, 4.21, 13.03], [-2.8, 2.8, 13.03], [-2.8, 2.8, 15.01], [-1.4, 4.21, 15.01], [-1.4, 4.21, 16.99], [-2.8, 2.8, 16.99], [-0.01, 5.61, 18.94], [-1.41, 4.2, 19.0], [-1.43, 4.2, 20.89], [-0.02, 5.59, 21.02], [-0.06, 5.54, 22.98], [-1.52, 4.13, 23.26], [-2.8, 5.61, 7.11], [-4.2, 4.21, 7.03], [-4.2, 4.21, 9.04], [-2.8, 5.61, 9.05], [-2.8, 5.61, 11.04], [-4.21, 4.21, 11.04], [-4.21, 4.21, 13.03], [-2.8, 5.61, 13.03], [-2.8, 5.61, 15.01], [-4.21, 4.21, 15.01], [-4.21, 4.21, 16.99], [-2.8, 5.61, 16.99], [-2.81, 5.61, 18.94], [-1.4, 7.01, 19.01], [-1.41, 7.01, 20.97], [-2.82, 5.6, 21.02], [-2.81, 5.61, 22.98], [-1.43, 6.98, 22.9], [-2.8, 8.41, 7.11], [-4.2, 7.01, 7.03], [-4.2, 7.01, 9.04], [-5.61, 5.61, 9.05], [0.0, 0.0, 11.04], [1.4, 1.4, 11.04], [1.4, 1.4, 13.03], [0.0, 0.0, 13.03], [0.0, 0.0, 15.01], [1.4, 1.4, 15.01], [1.4, 1.4, 16.99], [0.0, 0.0, 16.99], [0.0, 0.01, 18.94], [1.41, 1.41, 19.0], [1.41, 1.43, 20.88], [0.02, 0.02, 21.02], [-5.54, 5.66, 22.97], [1.48, 1.52, 23.26], [0.0, 2.8, 7.11], [-1.4, 1.4, 7.03], [-1.4, 1.4, 9.04], [0.0, 2.8, 9.05], [0.0, 2.8, 11.04], [-1.4, 1.4, 11.04], [-1.4, 1.4, 13.03], [0.0, 2.8, 13.03], [0.0, 2.8, 15.01], [-1.4, 1.4, 15.01], [-1.4, 1.4, 16.99], [0.0, 2.8, 16.99], [-0.0, 2.81, 18.94], [-1.4, 1.41, 19.01], [-1.4, 1.41, 20.97], [0.0, 2.82, 21.02], [-0.0, 2.8, 22.97], [-1.37, 1.43, 22.9], [-1.14, 1.91, 36.17], [-1.9, 6.76, 36.17], [2.22, 2.66, 36.03], [-2.65, 3.39, 36.03], [-0.13, 3.67, 35.59], [-3.67, 5.74, 35.59], [0.43, 1.62, 35.45], [-1.61, 5.18, 35.45], [0.35, 0.42, 34.14], [-0.41, 5.27, 34.14], [-1.9, 6.78, 34.0], [-1.16, 1.9, 34.0], [1.36, 2.18, 33.56], [-2.18, 4.25, 33.56], [-3.69, 5.74, 33.41], [-0.12, 3.69, 33.41], [-3.77, 4.54, 32.11], [1.08, 3.78, 32.11], [-0.41, 5.28, 31.96], [0.33, 0.41, 31.96], [-2.76, 6.3, 31.53], [-0.69, 2.76, 31.53], [-2.2, 4.25, 31.38], [1.37, 2.2, 31.38], [-2.28, 3.05, 30.08], [-3.04, 7.9, 30.08], [1.08, 3.79, 29.93], [-3.79, 4.53, 29.93], [-1.27, 4.81, 29.49], [0.8, 1.27, 29.49], [-0.71, 2.76, 29.35], [-2.75, 6.32, 29.35], [-0.79, 1.56, 28.04], [-1.55, 6.41, 28.04], [-3.04, 7.91, 27.9], [-2.3, 3.04, 27.9], [0.22, 3.32, 27.46], [-3.32, 5.39, 27.46], [0.78, 1.27, 27.32], [-1.26, 4.83, 27.32], [-4.91, 5.68, 26.01], [-0.06, 4.92, 26.01], [-1.55, 6.42, 25.87], [-0.81, 1.55, 25.87], [1.71, 1.83, 25.43], [-1.83, 3.9, 25.43], [-3.34, 5.39, 25.28], [0.23, 3.34, 25.28]], "relaxed_positions_A": [[0.0, 5.61, 7.11], [-1.4, 4.21, 7.03], [-1.4, 4.21, 9.04], [-2.8, 2.8, 9.05], [-2.8, 2.8, 11.04], [-1.4, 4.21, 11.04], [-1.4, 4.21, 13.03], [-2.8, 2.8, 13.03], [-2.8, 2.8, 15.01], [-1.4, 4.21, 15.01], [-1.4, 4.21, 16.99], [-2.8, 2.8, 16.99], [-0.0, 5.61, 18.98], [-1.4, 4.21, 18.98], [-1.41, 4.2, 20.97], [-0.01, 5.6, 20.96], [-0.02, 5.59, 22.93], [-1.43, 4.19, 23.03], [-2.8, 5.61, 7.11], [-4.2, 4.21, 7.03], [-4.2, 4.21, 9.04], [-2.8, 5.61, 9.05], [-2.8, 5.61, 11.04], [-4.21, 4.21, 11.04], [-4.21, 4.21, 13.03], [-2.8, 5.61, 13.03], [-2.8, 5.61, 15.01], [-4.21, 4.21, 15.01], [-4.21, 4.21, 16.99], [-2.8, 5.61, 16.99], [-2.8, 5.61, 18.98], [-1.4, 7.01, 18.98], [-1.4, 7.01, 20.96], [-2.8, 5.61, 20.96], [-2.8, 5.62, 22.92], [-1.4, 7.01, 22.91], [-2.8, 8.41, 7.11], [-4.2, 7.01, 7.03], [-4.2, 7.01, 9.04], [-5.61, 5.61, 9.05], [0.0, 0.0, 11.04], [1.4, 1.4, 11.04], [1.4, 1.4, 13.03], [0.0, 0.0, 13.03], [0.0, 0.0, 15.01], [1.4, 1.4, 15.01], [1.4, 1.4, 16.99], [0.0, 0.0, 16.99], [0.0, 0.0, 18.98], [1.4, 1.4, 18.98], [1.41, 1.41, 20.97], [0.01, 0.01, 20.96], [-5.59, 5.63, 22.93], [1.42, 1.43, 23.02], [0.0, 2.8, 7.11], [-1.4, 1.4, 7.03], [-1.4, 1.4, 9.04], [0.0, 2.8, 9.05], [0.0, 2.8, 11.04], [-1.4, 1.4, 11.04], [-1.4, 1.4, 13.03], [0.0, 2.8, 13.03], [0.0, 2.8, 15.01], [-1.4, 1.4, 15.01], [-1.4, 1.4, 16.99], [0.0, 2.8, 16.99], [0.0, 2.8, 18.98], [-1.4, 1.4, 18.98], [-1.4, 1.4, 20.96], [-0.0, 2.8, 20.96], [-0.01, 2.8, 22.92], [-1.4, 1.4, 22.91], [-1.14, 1.9, 36.35], [-1.9, 6.75, 36.35], [2.23, 2.65, 36.21], [-2.64, 3.38, 36.21], [-0.12, 3.67, 35.77], [-3.66, 5.74, 35.77], [0.44, 1.61, 35.63], [-1.61, 5.17, 35.63], [0.35, 0.41, 34.32], [-0.41, 5.26, 34.32], [-1.89, 6.77, 34.18], [-1.15, 1.89, 34.18], [1.37, 2.18, 33.74], [-2.17, 4.25, 33.74], [-3.68, 5.73, 33.59], [-0.12, 3.68, 33.59], [-3.76, 4.53, 32.29], [1.08, 3.77, 32.29], [-0.4, 5.28, 32.14], [0.34, 0.4, 32.14], [-2.75, 6.3, 31.7], [-0.68, 2.76, 31.7], [-2.19, 4.24, 31.56], [1.37, 2.19, 31.56], [-2.27, 3.04, 30.25], [-3.03, 7.89, 30.25], [1.09, 3.79, 30.11], [-3.78, 4.52, 30.11], [-1.27, 4.8, 29.66], [0.81, 1.27, 29.66], [-0.69, 2.76, 29.55], [-2.75, 6.3, 29.55], [-0.81, 1.53, 28.26], [-1.53, 6.42, 28.26], [-3.04, 7.9, 28.08], [-2.29, 3.04, 28.08], [0.22, 3.32, 27.71], [-3.32, 5.39, 27.71], [0.76, 1.24, 27.48], [-1.24, 4.85, 27.48], [-4.93, 5.67, 26.01], [-0.05, 4.93, 26.01], [-1.55, 6.48, 26.13], [-0.86, 1.55, 26.13], [1.68, 1.85, 25.79], [-1.85, 3.93, 25.79], [-3.27, 5.42, 25.59], [0.19, 3.28, 25.59]], "largest_force_eV_per_A": 0.064}, "run_times": ["structure search with the learned potential PET-MAD and D3 (120 atoms): 139 s on 16 vCPUs (AMD EPYC).", "r²SCAN+rVV10 potentials and edges of a bulk crystal in our DFT code (2 atoms): 4 s on 16 vCPUs (AMD EPYC).", "HSE06 band edges of a bulk crystal in our DFT code (2 atoms): 4 s on 16 vCPUs (AMD EPYC).", "r²SCAN+rVV10 relaxation of a slab in our DFT code, 3 runs (48 to 120 atoms): 28 to 564 s each on 16 vCPUs (AMD EPYC).", "r²SCAN+rVV10 single point of a slab in our DFT code, 3 runs (48 to 120 atoms): 27 to 358 s each on 16 vCPUs (AMD EPYC, Intel Xeon)."]}